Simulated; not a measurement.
{"series": "Paramagnetic pairs with Ta on a site of Zr in monoclinic ZrO₂, at the charge -2", "what_changes": "its partner (a small v is a vacancy)", "about": "These values are gathered from the members' own records, and the series may have further members that aren't given here. A pair of members is compared in the methods that have both. The methods disagree on it if two put it in opposite orders, each by more than any stated margin, and it's otherwise too close to tell if one is within that margin. Signs are counted likewise. A percentage is null where the mean size is within the margin. Agreement between methods doesn't show that they're right.", "quantities": [{"quantity": "the principal hyperfine coupling of ¹⁷O, for the shell and along the axis where it's largest in HSE06, in MHz", "methods_and_checks": ["These are calculated by DFT in VASP, in HSE06, a dielectric-dependent PBE0, r²SCAN and PBEsol, all at HSE06's static structure, with no spin–orbit coupling. Even in the hybrids, a small isotropic part can be off by tens of per cent or more for that reason, as each record's tests on radicals show. Each cell has one k-point. For the same spin density a coupling goes as 1/S. Against measured couplings, HSE06's median error in size was 7% for nuclei other than transition-metal guests' own, which passed our check, and 39% for those, which missed it: d³ and d⁵ ions were too small, and the d⁷ and d⁸ ions of Co, Ni and Cu too large."], "members": [{"member": "Ca_Zr, S = 1/2", "note": "a small coupling of Zr is rough; the PAW file's error in its metal's a is large", "HSE06": 9.31, "DD-PBE0": 8.82, "r²SCAN": 5.51, "PBEsol": 7.11}, {"member": "Mg_Zr, S = 1/2", "note": "a small coupling of Zr is rough; the PAW file's error in its metal's a is large", "HSE06": 8.99, "DD-PBE0": 8.57, "r²SCAN": 5.41, "PBEsol": 7.1}, {"member": "Sr_Zr, S = 1/2", "note": "a small coupling of Zr is rough; the PAW file's error in its metal's a is large", "HSE06": 9.37, "DD-PBE0": 8.87, "r²SCAN": 5.56, "PBEsol": 7.17}], "agreement": {"margin": 1.0, "all methods": {"on_each_member's_sign": {"agree": 3, "disagree": 0}, "on_each_pair's_order": {"agree": 0, "disagree": 0, "too_close_to_tell": 3}}, "DD-PBE0 against HSE06": {"on_each_member's_sign": {"agree": 3, "disagree": 0}, "on_each_pair's_order": {"agree": 0, "disagree": 0, "too_close_to_tell": 3}, "mean_difference": -0.47, "mean_absolute_difference_as_percent_of_the_mean_size": 5.1, "mean_absolute_difference_in_changes_between_members_as_percent_of_their_mean_size": null}, "r²SCAN against HSE06": {"on_each_member's_sign": {"agree": 3, "disagree": 0}, "on_each_pair's_order": {"agree": 0, "disagree": 0, "too_close_to_tell": 3}, "mean_difference": -3.73, "mean_absolute_difference_as_percent_of_the_mean_size": 40.4, "mean_absolute_difference_in_changes_between_members_as_percent_of_their_mean_size": null}, "PBEsol against HSE06": {"on_each_member's_sign": {"agree": 3, "disagree": 0}, "on_each_pair's_order": {"agree": 0, "disagree": 0, "too_close_to_tell": 3}, "mean_difference": -2.1, "mean_absolute_difference_as_percent_of_the_mean_size": 22.7, "mean_absolute_difference_in_changes_between_members_as_percent_of_their_mean_size": null}}}, {"quantity": "the principal hyperfine coupling of ⁹¹Zr, for the shell and along the axis where it's largest in HSE06, in MHz", "methods_and_checks": ["These are calculated by DFT in VASP, in HSE06, a dielectric-dependent PBE0, r²SCAN and PBEsol, all at HSE06's static structure, with no spin–orbit coupling. Even in the hybrids, a small isotropic part can be off by tens of per cent or more for that reason, as each record's tests on radicals show. Each cell has one k-point. For the same spin density a coupling goes as 1/S. Against measured couplings, HSE06's median error in size was 7% for nuclei other than transition-metal guests' own, which passed our check, and 39% for those, which missed it: d³ and d⁵ ions were too small, and the d⁷ and d⁸ ions of Co, Ni and Cu too large."], "members": [{"member": "Ca_Zr, S = 1/2", "note": "a small coupling of Zr is rough; the PAW file's error in its metal's a is large", "HSE06": -11.5, "DD-PBE0": -12.0, "r²SCAN": -9.68, "PBEsol": -13.2}, {"member": "Mg_Zr, S = 1/2", "note": "a small coupling of Zr is rough; the PAW file's error in its metal's a is large", "HSE06": -12.4, "DD-PBE0": -12.8, "r²SCAN": -10.5, "PBEsol": -14.1}, {"member": "Sr_Zr, S = 1/2", "note": "a small coupling of Zr is rough; the PAW file's error in its metal's a is large", "HSE06": -11.9, "DD-PBE0": -12.2, "r²SCAN": -10.2, "PBEsol": -13.8}], "agreement": {"margin": 1.0, "all methods": {"on_each_member's_sign": {"agree": 3, "disagree": 0}, "on_each_pair's_order": {"agree": 0, "disagree": 0, "too_close_to_tell": 3}}, "DD-PBE0 against HSE06": {"on_each_member's_sign": {"agree": 3, "disagree": 0}, "on_each_pair's_order": {"agree": 0, "disagree": 0, "too_close_to_tell": 3}, "mean_difference": -0.4, "mean_absolute_difference_as_percent_of_the_mean_size": 3.4, "mean_absolute_difference_in_changes_between_members_as_percent_of_their_mean_size": null}, "r²SCAN against HSE06": {"on_each_member's_sign": {"agree": 3, "disagree": 0}, "on_each_pair's_order": {"agree": 0, "disagree": 0, "too_close_to_tell": 3}, "mean_difference": 1.81, "mean_absolute_difference_as_percent_of_the_mean_size": 15.1, "mean_absolute_difference_in_changes_between_members_as_percent_of_their_mean_size": null}, "PBEsol against HSE06": {"on_each_member's_sign": {"agree": 3, "disagree": 0}, "on_each_pair's_order": {"agree": 0, "disagree": 0, "too_close_to_tell": 3}, "mean_difference": -1.77, "mean_absolute_difference_as_percent_of_the_mean_size": 14.8, "mean_absolute_difference_in_changes_between_members_as_percent_of_their_mean_size": null}}}]}